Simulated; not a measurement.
{"material": "Cmcm CrB(010) on P4₁2₁2 TeO₂(101)", "family": "metals on semiconductors and insulators", "design": {"substrate": "TeO2", "film": "CrB", "fit": 1}, "method": "One abrupt interface between two stoichiometric slabs in vacuum, at 0 K, with the film strained to the substrate. Indices are on the axes of each space group's standard setting. Each crystal was relaxed beforehand in r²SCAN+rVV10 in VASP. The learned potential PET-MAD ranked its faces and endings, and with D3 chose the arrangement, and but for magnetic metals and some other magnets set the film's thinning and inner displacements and each slab's far face, which DFT holds as they are. r²SCAN+rVV10 in our DFT code (PAW, 480 eV, dipole correction) relaxed up to 6 Å on each side of the interface, and the same atoms of each slab alone, for up to three pairs of endings. The values are those of the pair with the highest work of separation less the cost of its two cuts, which is the potential's less what the bare slabs gain in DFT. Band edges are those of the unstrained bulk crystals in HSE06, plus any spin–orbit shift from r²SCAN in VASP, lined up by the atoms' potentials in each slab's middle, and followed to the interface along any field there.", "check_against_measurements": {"summary": "The barriers were compared with published measurements on 249 pairs, whatever face was measured and with a pair's two barriers related by its measured gap, and were 0.45 eV off for electrons and 0.53 for holes (root mean square), with the largest misses on wide gaps. Their differences between two substrates under one metal beat predicting none, though for electrons only narrowly without the gaps of over 5 eV, but those between two metals on one substrate didn't: they were 0.44 eV off against 0.38, though 70% of those measured at 0.2 eV or more had the right sign. The works were compared with those of 62 pairs, mostly from liquid drops on ceramics or glass and then raised by 28% (the median by which the solid metals' calculated surface energies exceed their liquids' measured surface tensions), and were 0.76 J/m² too high on average, most of all on nitrides, SiC and diamond, and their differences were worse than predicting none (1.04 against 0.54 J/m²). The dipole is unchecked. Where two metals' barriers were calculated to differ by 0.65 eV or more, the measured difference was typically a third of that, so a ranking of metals is the calculation's, and may not hold in real contacts. The 25 electron barriers that were calculated at 0.6 eV or less, with 1.5 eV or more for holes, were 0.5 eV too low on average. About a fifth of the library was added after this comparison: most of its magnets, ordered alloys and semimetals, every crystal of over 24 atoms, and those with Pr, Nd or a noble gas. Eleven electron barriers with those metals, seven of them Cr's, were then 0.77 eV off, or 0.43 without Cr on BN, which was 2.2 eV too low. Three more were stopped unfinished.", "properties": {"electron barrier": {"bar": "missed, with an error in a change of substrate of 0.63 eV, against a bar of 0.40 and 1.31 for predicting no change", "least_change_taken_as_resolved": "0.65 eV"}, "hole barrier": {"bar": "missed, with an error in a change of substrate of 0.80 eV, against a bar of 0.40 and 1.71 for predicting no change", "least_change_taken_as_resolved": "0.8 eV"}}, "failed": {"a barrier's change between two metals on one substrate": "an error of 0.44 eV, against a bar of 0.40 and 0.38 for predicting no change", "work of separation": "an error in a change of 1.04 J/m², against a bar of 0.45 and 0.54 for predicting no change"}}, "known_limit": "Against measurements of liquid metals on crystals with a gap, this method's works of separation did worse than predicting no change. They are those of ideal, clean faces, and can be many times the measured ones, above all on diamond, SiC and nitrides.", "warnings": ["Nothing tests how far the two crystals would react in time, or whether this interface could be grown. Other faces, endings or oxygen contents can give very different values."], "caution": "Some of these results are doubtful; see the notes after them.", "substrate": {"formula": "TeO2", "space_group": "P4_12_12", "lattice_lengths_A": [4.776, 4.776, 7.6], "face": "(101)", "cells_in_the_ending": 1, "outer_planes_before_relaxing": "TeO₂, TeO at 0.9 Å, O at 1.2 Å, TeO at 1.7 Å", "on_the_relaxed_bare_face": "each element's outermost atom lies at a depth of 0.0 Å for O and 0.1 Å for Te", "hse06_gap_eV": 4.13, "r2scan_rvv10_gap_without_spin_orbit_coupling_eV": 3.46, "spin_orbit_coupling_included": true, "bare_ionisation_energy_eV": 7.07, "bare_electron_affinity_eV": 2.94}, "film": {"formula": "CrB", "space_group": "Cmcm", "lattice_lengths_A": [2.905, 7.79, 2.899], "face": "(010)", "cells_in_the_ending": 1, "outer_planes_before_relaxing": "Cr, B at 0.6 Å, B at 1.6 Å, Cr at 2.3 Å", "on_the_relaxed_bare_face": "each element's outermost atom lies at a depth of 0.0 Å for Cr and 0.4 Å for B", "note": "The lattice lengths are the unstrained crystal's, and the bare levels the strained film's.", "bare_work_function_eV": 4.23}, "fit": "10 cells of CrB(010) on 2 of TeO₂(101), with [10-3] along [10-1], in 85.7 Å² and 240 atoms; the film is strained by +4.0% and −2.1% in the plane and −0.4% along its normal", "values": {"electron_barrier_eV": 1.64, "hole_barrier_eV": 2.49, "work_of_separation_J_per_m2": 2.07, "shortest_distance_across_A": 1.6, "interface_dipole_eV": -0.35}, "standard_errors": {}, "definitions": {"electron_barrier_eV": "The substrate's conduction edge less the Fermi level.", "hole_barrier_eV": "The Fermi level less the substrate's valence edge.", "work_of_separation_J_per_m2": "The energy to part the interface into two relaxed slabs, with the film still strained.", "shortest_distance_across_A": "The shortest distance between an atom of the substrate and one of the film.", "interface_dipole_eV": "How far joining raises the film's levels against the substrate's, from where a common vacuum level puts them."}, "search": ["the learned potential PET-MAD, with D3's dispersion, relaxed 32 placings of 2 pairs of endings, and has a work of separation of 2.48 J/m² for this one", "TeO₂ ends, before relaxing and in one cell of its face, in TeO₂, TeO at 0.9 Å, O at 1.2 Å, TeO at 1.7 Å", "CrB ends, before relaxing and in one cell of its face, in Cr, B at 0.6 Å, B at 1.6 Å, Cr at 2.3 Å"], "other_endings": ["in the same DFT with CrB ending in B, Cr at 0.6 Å, Cr at 2.3 Å, B at 2.9 Å, which ranks 0.98 J/m² behind: electron barrier 1.44 eV, hole barrier 2.68 eV, dipole +0.62 eV and work of separation 1.04 J/m², with a bare work function of 5.01 eV for CrB and B–O nearest across (its joined cell's furthest atom, of O, moved 1.43 Å; less sure, for a rearranged joined cell and the start of a reaction or of mixing)"], "bonding": "shortest distance across 1.60 Å (Cr–O, the film's atom first); contacts within 1.17 times their covalent radii and 0.7 Å of both atoms' shortest: Cr–O 9.3 per nm² at 1.60–2.19 Å, B–Te 1.2 per nm² at 2.42 Å, Cr–Te 5.8 per nm² at 2.53–2.91 Å", "structure": {"cell_A": [[0.0, 8.976, 0.0], [-9.552, 0.0, 0.0], [0.0, 0.0, 44.8]], "symbols": "Te O O O Te O O Te O O O Te Te O O O Te O O Te O O O Te Te O O O Te O O Te O O O Te Te O O O Te O O Te O O O Te Te O O O Te O O Te O O O Te Te O O O Te O O Te O O O Te Te O O O Te O O Te O O O Te Te O O O Te O O Te O O O Te Te O O O Te O O Te O O O Te Te O O O Te O O Te O O O Te Cr B B Cr Cr B B Cr Cr B B Cr Cr B B Cr Cr B B Cr Cr B B Cr Cr B B Cr Cr B B Cr Cr B B Cr Cr B B Cr Cr B B Cr Cr B B Cr Cr B B Cr Cr B B Cr Cr B B Cr Cr B B Cr Cr B B Cr Cr B B Cr Cr B B Cr Cr B B Cr Cr B B Cr Cr B B Cr Cr B B Cr Cr B B Cr Cr B B Cr Cr B B Cr Cr B B Cr Cr B B Cr Cr B B Cr Cr B B Cr", "substrate_atoms": 120, "positions_from_the_learned_potential_A": [[-0.04, 7.47, 7.14], [-4.05, 5.41, 7.28], [-0.91, 0.23, 7.04], [-0.75, 2.97, 7.54], [-2.1, 1.7, 7.87], [-1.4, 6.71, 8.22], [-3.74, 8.15, 8.63], [-4.61, 4.39, 8.77], [-3.21, 3.12, 9.02], [-3.16, 5.57, 9.91], [-1.66, 1.05, 9.61], [-2.5, 7.32, 9.9], [-0.09, 1.4, 11.05], [-4.12, 7.74, 11.21], [-0.65, 3.18, 11.26], [-1.15, 5.8, 11.77], [-2.28, 4.29, 12.07], [-1.23, 0.51, 12.28], [-3.62, 1.86, 12.7], [-4.67, 7.05, 12.9], [-3.54, 5.57, 13.19], [-3.04, 8.14, 13.71], [-1.73, 3.69, 13.78], [-2.5, 0.96, 13.91], [-0.11, 3.95, 15.11], [-4.12, 1.22, 15.24], [-0.66, 5.74, 15.31], [-1.16, 8.32, 15.83], [-2.28, 6.83, 16.12], [-1.23, 3.05, 16.32], [-3.62, 4.4, 16.74], [-4.67, 0.62, 16.94], [-3.54, 8.11, 17.23], [-3.04, 1.71, 17.75], [-1.73, 6.23, 17.82], [-2.5, 3.5, 17.95], [-0.11, 6.49, 19.15], [-4.12, 3.76, 19.29], [-0.66, 8.29, 19.35], [-1.16, 1.88, 19.87], [-2.28, 0.4, 20.16], [-1.23, 5.59, 20.36], [-3.62, 6.94, 20.78], [-4.66, 3.16, 21.01], [-3.54, 1.66, 21.26], [-3.08, 4.24, 21.72], [-1.74, 8.72, 21.84], [-2.51, 6.0, 22.02], [-0.04, 0.07, 23.15], [-3.9, 6.11, 23.79], [-0.96, 1.77, 23.46], [-1.73, 4.34, 23.95], [-2.26, 2.68, 24.66], [-1.09, 7.97, 24.3], [-4.29, 1.12, 26.27], [-4.62, 5.63, 25.49], [-4.25, 3.81, 26.07], [-2.61, 5.84, 26.42], [-1.31, 3.12, 26.32], [-1.64, 8.82, 26.22], [-4.82, 7.47, 7.14], [-8.83, 5.41, 7.28], [-5.68, 0.23, 7.04], [-5.52, 2.97, 7.54], [-6.88, 1.7, 7.87], [-6.18, 6.71, 8.22], [-8.52, 8.15, 8.63], [-9.38, 4.39, 8.77], [-7.99, 3.12, 9.02], [-7.93, 5.57, 9.91], [-6.44, 1.05, 9.61], [-7.28, 7.32, 9.9], [-4.87, 1.4, 11.05], [-8.89, 7.74, 11.21], [-5.42, 3.18, 11.26], [-5.92, 5.8, 11.77], [-7.05, 4.29, 12.07], [-6.01, 0.51, 12.28], [-8.4, 1.86, 12.7], [-9.44, 7.05, 12.9], [-8.32, 5.57, 13.19], [-7.82, 8.14, 13.71], [-6.51, 3.69, 13.78], [-7.27, 0.96, 13.91], [-4.88, 3.95, 15.11], [-8.9, 1.22, 15.24], [-5.43, 5.74, 15.31], [-5.93, 8.32, 15.83], [-7.05, 6.83, 16.12], [-6.01, 3.05, 16.32], [-8.4, 4.4, 16.74], [-9.44, 0.62, 16.94], [-8.32, 8.11, 17.23], [-7.82, 1.71, 17.75], [-6.51, 6.23, 17.82], [-7.27, 3.5, 17.95], [-4.88, 6.49, 19.15], [-8.9, 3.76, 19.29], [-5.43, 8.29, 19.35], [-5.93, 1.88, 19.87], [-7.05, 0.4, 20.16], [-6.01, 5.59, 20.36], [-8.4, 6.94, 20.78], [-9.44, 3.17, 21.0], [-8.33, 1.67, 21.32], [-7.72, 4.19, 21.75], [-6.43, 8.85, 21.91], [-7.27, 6.01, 22.01], [-4.83, 0.05, 23.14], [-8.91, 6.21, 23.26], [-5.07, 1.86, 23.57], [-6.12, 4.67, 24.34], [-7.05, 2.98, 24.33], [-5.76, 8.17, 24.48], [-8.36, 0.67, 24.66], [-0.1, 5.4, 24.84], [-8.85, 3.74, 24.35], [-8.16, 5.35, 26.25], [-7.08, 2.7, 26.21], [-7.71, 8.17, 25.93], [-1.36, 3.22, 37.76], [-3.28, 4.12, 37.35], [-2.8, 2.77, 36.26], [-4.71, 3.67, 35.63], [-2.8, 2.77, 34.02], [-4.7, 3.67, 33.41], [-4.23, 2.32, 32.39], [-3.27, 4.12, 31.79], [-1.36, 3.22, 30.15], [-3.27, 4.11, 29.54], [-2.84, 2.76, 28.55], [-4.68, 3.69, 27.91], [-8.05, 4.12, 37.76], [-0.41, 5.01, 37.35], [-9.48, 3.67, 36.26], [-1.84, 4.57, 35.63], [-9.48, 3.67, 34.02], [-1.84, 4.56, 33.41], [-1.36, 3.22, 32.39], [-0.41, 5.01, 31.79], [-8.05, 4.11, 30.17], [-0.41, 5.01, 29.52], [-9.45, 3.69, 28.51], [-1.91, 4.59, 27.81], [-5.18, 5.01, 37.76], [-7.1, 5.91, 37.35], [-6.62, 4.57, 36.26], [-8.53, 5.46, 35.63], [-6.62, 4.57, 34.02], [-8.52, 5.46, 33.41], [-8.05, 4.12, 32.39], [-7.09, 5.91, 31.8], [-5.19, 5.01, 30.18], [-7.08, 5.91, 29.56], [-6.58, 4.56, 28.54], [-8.45, 5.46, 27.94], [-0.41, 0.53, 37.76], [-2.32, 1.42, 37.35], [-1.84, 0.08, 36.26], [-3.75, 0.97, 35.63], [-1.84, 0.08, 34.02], [-3.75, 0.97, 33.41], [-3.27, 8.6, 32.39], [-2.31, 1.43, 31.79], [-0.4, 0.53, 30.16], [-2.32, 1.43, 29.55], [-1.86, 0.08, 28.6], [-3.85, 1.01, 27.8], [-7.09, 1.42, 37.76], [-9.01, 2.32, 37.35], [-8.53, 0.97, 36.26], [-0.88, 1.87, 35.63], [-8.53, 0.97, 34.02], [-0.88, 1.87, 33.41], [-0.41, 0.53, 32.39], [-9.01, 2.32, 31.79], [-7.11, 1.43, 30.17], [-9.02, 2.33, 29.52], [-8.55, 1.01, 28.51], [-0.98, 1.96, 27.92], [-4.23, 2.32, 37.76], [-6.14, 3.22, 37.35], [-5.66, 1.87, 36.26], [-7.57, 2.77, 35.63], [-5.66, 1.87, 34.02], [-7.57, 2.77, 33.41], [-7.09, 1.42, 32.39], [-6.14, 3.22, 31.8], [-4.23, 2.32, 30.17], [-6.14, 3.22, 29.56], [-5.68, 1.88, 28.58], [-7.52, 2.76, 27.91], [-2.32, 5.91, 37.76], [-4.23, 6.81, 37.35], [-3.75, 5.46, 36.26], [-5.66, 6.36, 35.63], [-3.75, 5.46, 34.02], [-5.66, 6.36, 33.41], [-5.18, 5.01, 32.39], [-4.22, 6.81, 31.79], [-2.31, 5.9, 30.16], [-4.21, 6.82, 29.52], [-3.79, 5.44, 28.59], [-5.64, 6.36, 27.98], [-9.01, 6.81, 37.76], [-1.36, 7.71, 37.35], [-0.88, 6.36, 36.26], [-2.8, 7.26, 35.63], [-0.89, 6.36, 34.02], [-2.79, 7.26, 33.41], [-2.32, 5.91, 32.39], [-1.36, 7.7, 31.79], [-9.01, 6.81, 30.17], [-1.36, 7.69, 29.53], [-0.82, 6.34, 28.5], [-2.74, 7.12, 27.91], [-6.14, 7.71, 37.76], [-8.05, 8.6, 37.35], [-7.57, 7.26, 36.26], [-9.48, 8.16, 35.63], [-7.57, 7.26, 34.02], [-9.48, 8.15, 33.41], [-9.0, 6.81, 32.39], [-8.05, 8.61, 31.8], [-6.12, 7.71, 30.16], [-8.05, 8.61, 29.56], [-7.57, 7.25, 28.56], [-9.45, 8.18, 27.97], [-3.27, 8.6, 37.76], [-5.19, 0.53, 37.35], [-4.71, 8.16, 36.26], [-6.62, 0.08, 35.63], [-4.71, 8.16, 34.02], [-6.61, 0.08, 33.41], [-6.14, 7.71, 32.39], [-5.18, 0.53, 31.8], [-3.28, 8.61, 30.16], [-5.17, 0.52, 29.55], [-4.69, 8.15, 28.49], [-6.65, 0.06, 28.01]], "relaxed_positions_A": [[-0.04, 7.47, 7.14], [-4.05, 5.41, 7.28], [-0.91, 0.23, 7.04], [-0.75, 2.97, 7.54], [-2.1, 1.7, 7.87], [-1.4, 6.71, 8.22], [-3.74, 8.15, 8.63], [-4.61, 4.39, 8.77], [-3.21, 3.12, 9.02], [-3.16, 5.57, 9.91], [-1.66, 1.05, 9.61], [-2.5, 7.32, 9.9], [-0.09, 1.4, 11.05], [-4.12, 7.74, 11.21], [-0.65, 3.18, 11.26], [-1.15, 5.8, 11.77], [-2.28, 4.29, 12.07], [-1.23, 0.51, 12.28], [-3.62, 1.86, 12.7], [-4.67, 7.05, 12.9], [-3.54, 5.57, 13.19], [-3.04, 8.14, 13.71], [-1.73, 3.69, 13.78], [-2.5, 0.96, 13.91], [-0.11, 3.95, 15.11], [-4.12, 1.22, 15.24], [-0.66, 5.74, 15.31], [-1.16, 8.32, 15.83], [-2.28, 6.83, 16.12], [-1.23, 3.05, 16.32], [-3.62, 4.4, 16.74], [-4.67, 0.62, 16.94], [-3.54, 8.11, 17.23], [-3.04, 1.71, 17.75], [-1.73, 6.23, 17.82], [-2.5, 3.5, 17.95], [-0.11, 6.49, 19.15], [-4.12, 3.76, 19.29], [-0.66, 8.29, 19.35], [-1.16, 1.88, 19.87], [-2.28, 0.4, 20.16], [-1.23, 5.59, 20.36], [-3.62, 6.94, 20.78], [-4.65, 3.16, 21.0], [-3.54, 1.65, 21.25], [-3.09, 4.23, 21.71], [-1.73, 8.72, 21.84], [-2.52, 5.99, 22.02], [-0.08, 0.06, 23.12], [-3.9, 6.09, 23.74], [-0.96, 1.78, 23.42], [-1.73, 4.34, 23.97], [-2.24, 2.67, 24.66], [-1.12, 7.96, 24.25], [-4.24, 1.09, 26.26], [-4.58, 5.6, 25.44], [-4.24, 3.79, 26.02], [-2.64, 5.86, 26.38], [-1.29, 3.15, 26.31], [-1.63, 8.85, 26.19], [-4.82, 7.47, 7.14], [-8.83, 5.41, 7.28], [-5.68, 0.23, 7.04], [-5.52, 2.97, 7.54], [-6.88, 1.7, 7.87], [-6.18, 6.71, 8.22], [-8.52, 8.15, 8.63], [-9.38, 4.39, 8.77], [-7.99, 3.12, 9.02], [-7.93, 5.57, 9.91], [-6.44, 1.05, 9.61], [-7.28, 7.32, 9.9], [-4.87, 1.4, 11.05], [-8.89, 7.74, 11.21], [-5.42, 3.18, 11.26], [-5.92, 5.8, 11.77], [-7.05, 4.29, 12.07], [-6.01, 0.51, 12.28], [-8.4, 1.86, 12.7], [-9.44, 7.05, 12.9], [-8.32, 5.57, 13.19], [-7.82, 8.14, 13.71], [-6.51, 3.69, 13.78], [-7.27, 0.96, 13.91], [-4.88, 3.95, 15.11], [-8.9, 1.22, 15.24], [-5.43, 5.74, 15.31], [-5.93, 8.32, 15.83], [-7.05, 6.83, 16.12], [-6.01, 3.05, 16.32], [-8.4, 4.4, 16.74], [-9.44, 0.62, 16.94], [-8.32, 8.11, 17.23], [-7.82, 1.71, 17.75], [-6.51, 6.23, 17.82], [-7.27, 3.5, 17.95], [-4.88, 6.49, 19.15], [-8.9, 3.76, 19.29], [-5.43, 8.29, 19.35], [-5.93, 1.88, 19.87], [-7.05, 0.4, 20.16], [-6.01, 5.59, 20.36], [-8.4, 6.94, 20.78], [-9.43, 3.17, 20.99], [-8.33, 1.67, 21.3], [-7.74, 4.2, 21.73], [-6.44, 8.85, 21.9], [-7.28, 6.0, 22.01], [-4.86, 0.05, 23.14], [-8.91, 6.21, 23.26], [-5.07, 1.84, 23.57], [-6.11, 4.64, 24.32], [-7.07, 2.97, 24.33], [-5.79, 8.17, 24.45], [-8.43, 0.69, 24.69], [-0.09, 5.42, 24.85], [-8.85, 3.76, 24.38], [-8.16, 5.39, 26.24], [-7.06, 2.68, 26.19], [-7.74, 8.22, 25.9], [-1.37, 3.23, 37.78], [-3.28, 4.13, 37.37], [-2.8, 2.78, 36.28], [-4.71, 3.68, 35.65], [-2.81, 2.78, 34.04], [-4.71, 3.68, 33.43], [-4.24, 2.34, 32.41], [-3.28, 4.13, 31.8], [-1.36, 3.24, 30.16], [-3.28, 4.13, 29.54], [-2.85, 2.78, 28.56], [-4.68, 3.68, 27.93], [-8.06, 4.13, 37.78], [-0.42, 5.03, 37.37], [-9.49, 3.68, 36.28], [-1.85, 4.58, 35.65], [-9.49, 3.68, 34.04], [-1.85, 4.58, 33.43], [-1.37, 3.23, 32.41], [-0.42, 5.02, 31.8], [-8.05, 4.12, 30.18], [-0.42, 5.02, 29.51], [-9.44, 3.71, 28.54], [-1.93, 4.61, 27.8], [-5.19, 5.03, 37.78], [-7.1, 5.93, 37.37], [-6.63, 4.58, 36.28], [-8.54, 5.48, 35.65], [-6.63, 4.58, 34.04], [-8.53, 5.48, 33.43], [-8.06, 4.13, 32.41], [-7.1, 5.93, 31.81], [-5.2, 5.02, 30.19], [-7.1, 5.92, 29.55], [-6.6, 4.57, 28.55], [-8.48, 5.48, 27.94], [-0.42, 0.54, 37.78], [-2.33, 1.44, 37.37], [-1.85, 0.09, 36.28], [-3.76, 0.99, 35.65], [-1.85, 0.09, 34.04], [-3.76, 0.99, 33.43], [-3.28, 8.62, 32.41], [-2.32, 1.44, 31.8], [-0.41, 0.54, 30.18], [-2.34, 1.44, 29.55], [-1.87, 0.1, 28.59], [-3.87, 1.03, 27.81], [-7.1, 1.44, 37.78], [-9.02, 2.34, 37.37], [-8.54, 0.99, 36.28], [-0.89, 1.89, 35.65], [-8.54, 0.99, 34.04], [-0.89, 1.89, 33.43], [-0.42, 0.54, 32.41], [-9.02, 2.34, 31.8], [-7.11, 1.45, 30.19], [-9.02, 2.34, 29.52], [-8.55, 1.02, 28.54], [-0.98, 1.98, 27.93], [-4.24, 2.34, 37.78], [-6.15, 3.23, 37.37], [-5.67, 1.89, 36.28], [-7.58, 2.78, 35.65], [-5.67, 1.89, 34.04], [-7.58, 2.78, 33.43], [-7.1, 1.44, 32.41], [-6.16, 3.24, 31.81], [-4.23, 2.34, 30.18], [-6.15, 3.23, 29.55], [-5.67, 1.88, 28.59], [-7.52, 2.76, 27.93], [-2.33, 5.93, 37.78], [-4.24, 6.82, 37.37], [-3.76, 5.48, 36.28], [-5.67, 6.38, 35.65], [-3.76, 5.48, 34.04], [-5.67, 6.37, 33.43], [-5.19, 5.03, 32.41], [-4.24, 6.82, 31.81], [-2.32, 5.93, 30.17], [-4.22, 6.83, 29.53], [-3.81, 5.45, 28.59], [-5.65, 6.38, 28.03], [-9.01, 6.82, 37.78], [-1.37, 7.72, 37.37], [-0.89, 6.38, 36.28], [-2.8, 7.27, 35.65], [-0.89, 6.37, 34.04], [-2.8, 7.27, 33.43], [-2.33, 5.93, 32.41], [-1.38, 7.72, 31.8], [-9.03, 6.82, 30.19], [-1.37, 7.71, 29.53], [-0.84, 6.36, 28.51], [-2.74, 7.13, 27.91], [-6.15, 7.72, 37.78], [-8.06, 8.62, 37.37], [-7.58, 7.27, 36.28], [-9.49, 8.17, 35.65], [-7.58, 7.27, 34.04], [-9.49, 8.17, 33.43], [-9.01, 6.82, 32.41], [-8.06, 8.62, 31.81], [-6.13, 7.72, 30.18], [-8.07, 8.63, 29.57], [-7.59, 7.27, 28.57], [-9.48, 8.2, 27.98], [-3.28, 8.62, 37.78], [-5.19, 0.54, 37.37], [-4.71, 8.17, 36.28], [-6.63, 0.09, 35.65], [-4.72, 8.17, 34.04], [-6.62, 0.09, 33.43], [-6.15, 7.72, 32.41], [-5.19, 0.54, 31.81], [-3.28, 8.62, 30.16], [-5.18, 0.53, 29.56], [-4.7, 8.17, 28.51], [-6.67, 0.08, 28.03]], "largest_force_eV_per_A": 0.014}, "notes_on_the_results": {"warnings": ["The joined cell has rearranged, moving an atom of O in TeO₂ by 1.7 Å, and another search could end elsewhere.", "The crystals have begun to react or mix, and the values include that. These atoms have lost at least half of their shortest bonds to their own crystal, and are bonded to the other: 4 O of TeO₂ (from Te to Cr) and 1 Te of TeO₂ (from O to B)."]}, "run_times": ["structure search with the learned potential PET-MAD and D3 (240 atoms): 1,017 s on 16 vCPUs (AMD EPYC).", "r²SCAN+rVV10 potentials and edges of a bulk crystal in our DFT code (12 atoms): 5 s on 16 vCPUs (AMD EPYC).", "HSE06 band edges of a bulk crystal in our DFT code (12 atoms): 10 s on 16 vCPUs (AMD EPYC).", "r²SCAN+rVV10 relaxation of a slab in our DFT code, 5 runs (120 to 240 atoms): 104 to 1,120 s each on 16 vCPUs (AMD EPYC, Intel Xeon).", "r²SCAN+rVV10 single point of a slab in our DFT code, 5 runs (120 to 240 atoms): 99 to 609 s each on 16 vCPUs (AMD EPYC, Intel Xeon)."]}